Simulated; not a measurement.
{"material": "P6₃/mmc Al₅C₃N(0001) on P-4m2 AlInAs₂(112) [zincblende (110)]", "family": "junctions of semiconductors and insulators", "design": {"substrate": "AlInAs2", "film": "Al5C3N", "fit": 1}, "method": "One abrupt interface between two stoichiometric slabs in vacuum, at 0 K, with the film strained to the substrate. Indices are on the axes of each space group's standard setting. Each crystal was relaxed beforehand in r²SCAN+rVV10 in VASP. The learned potential PET-MAD ranked its faces and endings, and with D3 chose the arrangement, and but for magnetic metals and some other magnets set the film's thinning and inner displacements and each slab's far face, which DFT holds as they are. r²SCAN+rVV10 in our DFT code (PAW, 480 eV, dipole correction) relaxed up to 6 Å on each side of the interface, and the same atoms of each slab alone, for up to three pairs of endings. The values are those of the pair with the highest work of separation less the cost of its two cuts, which is the potential's less what the bare slabs gain in DFT. Band edges are those of the unstrained bulk crystals in HSE06, plus any spin–orbit shift from r²SCAN in VASP, lined up by the atoms' potentials in each slab's middle, and followed to the interface along any field there.", "check_against_measurements": {"summary": "The valence offsets were compared with published measurements on 103 pairs, whatever face was measured, and the conduction offsets on 40, many of them derived from measured gaps. They were 0.91 and 0.93 eV off (root mean square). Half of the valence offsets were within 0.38 eV, but 19 missed by over 1 eV, and the worst by 3.9 eV. Sorted afterwards, those with a face that is said to be made neutral by a partly filled plane, or with a warning of a field, did no better than predicting no change, and those with a gap of over 6 eV were about 1.2 eV off. The work and the dipole are unchecked. About a fifth of the library was added after this comparison: most of its magnets, ordered alloys and semimetals, every crystal of over 24 atoms, and those with Pr, Nd or a noble gas.", "properties": {"valence offset": {"bar": "missed, with a mean error in a change of 0.92 eV, against a bar of 0.35 and 1.76 for predicting no change", "least_change_taken_as_resolved": "0.95 eV"}, "conduction offset": {"bar": "missed, with a mean error in a change of 0.70 eV, against a bar of 0.35 and 1.42 for predicting no change", "least_change_taken_as_resolved": "0.95 eV"}}}, "warnings": ["AlInAs₂ is a small ordered cell, which stands for a crystal whose mixed atoms are usually disordered. Its gap and band edges may differ from a random one's by a few tenths of an eV.", "Nothing tests how far the two crystals would react in time, or whether this interface could be grown. Other faces, endings or oxygen contents can give very different values."], "substrate": {"formula": "AlInAs2", "space_group": "P-4m2", "lattice_lengths_A": [4.14, 4.14, 5.898], "face": "(112)", "cells_in_the_ending": 1, "outer_planes_before_relaxing": "AlInAs₂, AlInAs₂ at 2.2 Å", "on_the_relaxed_bare_face": "each element's outermost atom lies at a depth of 0.0 Å for As, 0.7 Å for In and 0.8 Å for Al", "hse06_gap_eV": 1.4, "r2scan_rvv10_gap_without_spin_orbit_coupling_eV": 1.22, "spin_orbit_coupling_included": true, "bare_ionisation_energy_eV": 5.35, "bare_electron_affinity_eV": 3.95}, "film": {"formula": "Al5C3N", "space_group": "P6_3/mmc", "lattice_lengths_A": [3.322, 3.322, 20.757], "face": "(0001)", "cells_in_the_ending": 1, "outer_planes_before_relaxing": "AlC, Al at 2.2 Å", "on_the_relaxed_bare_face": "each element's outermost atom lies at a depth of 0.0 Å for Al, 0.2 Å for C and 8.3 Å for N", "note": "The lattice lengths are the unstrained crystal's, and the bare levels the strained film's.", "hse06_gap_eV": 2.3, "r2scan_rvv10_gap_without_spin_orbit_coupling_eV": 1.8, "spin_orbit_coupling_included": false, "bare_ionisation_energy_eV": 4.97, "bare_electron_affinity_eV": 2.66}, "fit": "10 cells of Al₅C₃N(0001) on 2 of AlInAs₂(112), with [1-100] along [1-10], in 97.3 Å² and 268 atoms; the film is strained by +1.7% and +0.1% in the plane and −0.2% along its normal", "values": {"valence_offset_eV": -0.43, "conduction_offset_eV": 0.48, "work_of_separation_J_per_m2": 0.45, "shortest_distance_across_A": 2.19, "interface_dipole_eV": -0.81, "alignment": "straddling (type I), with the lower conduction edge in AlInAs₂ and the higher valence edge in AlInAs₂"}, "standard_errors": {}, "definitions": {"valence_offset_eV": "The film's valence edge less the substrate's.", "conduction_offset_eV": "The film's conduction edge less the substrate's.", "work_of_separation_J_per_m2": "The energy to part the interface into two relaxed slabs, with the film still strained.", "shortest_distance_across_A": "The shortest distance between an atom of the substrate and one of the film.", "interface_dipole_eV": "How far joining raises the film's levels against the substrate's, from where a common vacuum level puts them."}, "search": ["the learned potential PET-MAD, with D3's dispersion, relaxed 32 placings of 2 pairs of endings, and has a work of separation of 0.44 J/m² for this one", "AlInAs₂ ends, before relaxing and in one cell of its face, in AlInAs₂, AlInAs₂ at 2.2 Å", "Al₅C₃N ends, before relaxing and in one cell of its face, in AlC, Al at 2.2 Å", "AlInAs₂'s indices are on its ordered cell's axes, and its (112) is the (110) face of its parent zincblende"], "other_endings": ["in the same DFT with Al₅C₃N ending in AlN, AlC at 2.1 Å, which ranks 0.10 J/m² behind: valence offset −0.45 eV, conduction offset +0.45 eV, dipole −0.44 eV and work of separation 0.35 J/m², with a bare ionisation energy of 5.37 eV for Al₅C₃N and N–Al nearest across (its joined cell's furthest atom, of Al, moved 0.70 Å)"], "bonding": "shortest distance across 2.19 Å (C–Al, the film's atom first); contacts within 1.17 times their covalent radii and 0.7 Å of both atoms' shortest: C–Al 1.0 per nm² at 2.19 Å, Al–As 3.1 per nm² at 2.55–2.62 Å, Al–In 1.0 per nm² at 3.07 Å", "structure": {"cell_A": [[5.855, 0.0, 0.0], [0.0, 16.621, 0.0], [0.0, 0.0, 56.0]], "symbols": "As In Al As As In Al As As In Al As As In Al As As In Al As As In Al As As In Al As As In Al As As In Al As As In Al As As In Al As As In Al As As In Al As As In Al As As In Al As As In Al As As In Al As As In Al As As In Al As As In Al As As In Al As As In Al As Al N Al C Al C Al C Al Al N Al C Al C Al C Al Al N Al C Al C Al C Al Al N Al C Al C Al C Al Al N Al C Al C Al C Al Al N Al C Al C Al C Al Al N Al C Al C Al C Al Al N Al C Al C Al C Al Al N Al C Al C Al C Al Al N Al C Al C Al C Al Al N Al C Al C Al C Al Al N Al C Al C Al C Al Al N Al C Al C Al C Al Al N Al C Al C Al C Al Al N Al C Al C Al C Al Al N Al C Al C Al C Al Al N Al C Al C Al C Al Al N Al C Al C Al C Al Al N Al C Al C Al C Al Al N Al C Al C Al C Al", "substrate_atoms": 88, "positions_from_the_learned_potential_A": [[4.31, 1.82, 6.77], [5.43, 4.05, 7.53], [5.42, 8.14, 7.58], [4.11, 6.2, 6.95], [1.46, 8.08, 9.1], [2.95, 1.93, 9.05], [2.93, 6.1, 9.1], [1.48, 4.1, 9.29], [4.37, 6.02, 11.14], [5.83, 8.2, 11.27], [5.84, 4.03, 11.27], [4.35, 2.05, 11.3], [1.46, 3.96, 13.23], [2.93, 6.12, 13.32], [2.93, 1.97, 13.32], [1.46, 8.29, 13.41], [4.39, 1.9, 15.31], [5.85, 4.06, 15.4], [0.0, 8.22, 15.4], [4.39, 6.23, 15.49], [1.46, 8.14, 17.39], [2.93, 2.0, 17.48], [2.93, 6.16, 17.48], [1.46, 4.17, 17.56], [4.39, 6.08, 19.46], [0.0, 8.25, 19.55], [5.85, 4.09, 19.55], [4.39, 2.11, 19.64], [1.46, 4.02, 21.54], [2.93, 6.19, 21.63], [2.93, 2.03, 21.63], [1.46, 0.04, 21.72], [4.38, 1.99, 23.62], [0.04, 4.13, 23.79], [5.84, 8.25, 23.74], [4.37, 6.27, 23.81], [1.36, 8.14, 25.84], [2.98, 2.2, 25.84], [2.87, 6.16, 25.78], [1.38, 4.24, 26.1], [4.1, 6.03, 27.84], [5.66, 16.56, 27.28], [5.73, 4.28, 28.22], [4.51, 2.1, 27.93], [4.31, 10.13, 6.77], [5.43, 12.36, 7.53], [5.42, 16.45, 7.58], [4.11, 14.51, 6.95], [1.46, 16.39, 9.1], [2.95, 10.24, 9.05], [2.93, 14.41, 9.1], [1.48, 12.41, 9.29], [4.37, 14.33, 11.14], [5.83, 16.51, 11.27], [5.84, 12.34, 11.27], [4.35, 10.36, 11.3], [1.46, 12.27, 13.23], [2.93, 14.44, 13.32], [2.93, 10.28, 13.32], [1.46, 16.6, 13.41], [4.39, 10.21, 15.31], [5.85, 12.37, 15.4], [0.0, 16.53, 15.4], [4.39, 14.54, 15.49], [1.46, 16.45, 17.39], [2.93, 10.31, 17.48], [2.93, 14.47, 17.48], [1.46, 12.48, 17.56], [4.39, 14.39, 19.46], [0.0, 16.56, 19.55], [5.85, 12.4, 19.55], [4.39, 10.42, 19.64], [1.46, 12.33, 21.54], [2.93, 14.5, 21.63], [2.93, 10.34, 21.63], [1.46, 8.35, 21.72], [4.36, 10.22, 23.63], [5.82, 12.38, 23.65], [5.85, 0.01, 23.65], [4.45, 14.6, 23.75], [1.62, 16.58, 25.52], [2.89, 10.24, 25.81], [2.95, 14.55, 25.68], [1.58, 12.52, 25.73], [4.25, 14.46, 27.74], [5.6, 8.2, 27.99], [5.58, 12.52, 27.21], [4.42, 10.57, 27.88], [0.04, 1.35, 49.09], [1.02, 16.31, 49.23], [1.02, 16.31, 47.21], [0.03, 1.35, 46.89], [0.04, 1.36, 44.98], [1.0, 16.31, 43.99], [4.9, 16.31, 43.0], [4.91, 16.31, 41.09], [0.99, 16.31, 40.8], [4.9, 16.32, 38.82], [0.99, 16.31, 38.82], [0.99, 16.31, 36.83], [4.91, 16.31, 36.55], [4.9, 16.3, 34.64], [1.01, 16.31, 33.67], [0.02, 1.32, 32.68], [0.05, 1.32, 30.77], [1.07, 16.29, 30.56], [0.04, 4.68, 49.09], [1.02, 3.01, 49.23], [1.02, 3.01, 47.21], [0.03, 4.68, 46.89], [0.04, 4.68, 44.98], [1.0, 3.02, 43.99], [4.9, 3.02, 43.0], [4.91, 3.02, 41.09], [0.99, 3.02, 40.8], [4.9, 3.02, 38.82], [0.99, 3.02, 38.82], [0.99, 3.02, 36.83], [4.91, 3.02, 36.55], [4.91, 3.02, 34.64], [0.99, 3.04, 33.61], [5.85, 4.62, 32.55], [0.04, 4.64, 30.39], [1.1, 2.9, 30.51], [2.96, 3.01, 49.09], [3.95, 1.35, 49.23], [3.95, 1.35, 47.21], [2.96, 3.01, 46.89], [2.96, 3.02, 44.98], [3.93, 1.36, 43.99], [1.97, 1.36, 43.0], [1.98, 1.36, 41.09], [3.92, 1.36, 40.8], [1.98, 1.36, 38.82], [3.92, 1.36, 38.82], [3.92, 1.36, 36.83], [1.98, 1.36, 36.55], [1.99, 1.32, 34.63], [3.94, 1.36, 33.67], [3.01, 3.01, 32.65], [2.99, 3.06, 30.74], [3.96, 1.38, 30.3], [0.04, 8.0, 49.09], [1.02, 6.34, 49.23], [1.02, 6.34, 47.21], [0.03, 8.0, 46.89], [0.04, 8.0, 44.98], [1.0, 6.34, 43.99], [4.9, 6.34, 43.0], [4.91, 6.34, 41.09], [0.99, 6.34, 40.8], [4.9, 6.34, 38.82], [0.99, 6.34, 38.82], [0.99, 6.34, 36.83], [4.91, 6.34, 36.55], [4.93, 6.33, 34.63], [0.97, 6.32, 33.58], [0.03, 8.02, 32.62], [0.02, 8.02, 30.56], [1.06, 6.35, 30.48], [2.96, 6.34, 49.09], [3.95, 4.68, 49.23], [3.95, 4.68, 47.21], [2.96, 6.34, 46.89], [2.96, 6.34, 44.98], [3.93, 4.68, 43.99], [1.97, 4.68, 43.0], [1.98, 4.68, 41.09], [3.92, 4.68, 40.8], [1.98, 4.68, 38.82], [3.92, 4.68, 38.82], [3.92, 4.68, 36.83], [1.98, 4.68, 36.55], [1.92, 4.64, 34.62], [3.97, 4.67, 33.64], [2.97, 6.32, 32.74], [2.93, 6.36, 30.86], [3.83, 4.76, 30.29], [0.04, 11.32, 49.09], [1.02, 9.66, 49.23], [1.02, 9.66, 47.21], [0.03, 11.32, 46.89], [0.04, 11.33, 44.98], [1.0, 9.67, 43.99], [4.9, 9.67, 43.0], [4.91, 9.67, 41.09], [0.99, 9.67, 40.8], [4.9, 9.67, 38.82], [0.99, 9.67, 38.82], [0.99, 9.67, 36.83], [4.91, 9.67, 36.55], [4.91, 9.66, 34.64], [1.0, 9.65, 33.64], [0.01, 11.36, 32.67], [0.03, 11.35, 30.75], [1.06, 9.74, 30.54], [2.96, 9.66, 49.09], [3.95, 8.0, 49.23], [3.95, 8.0, 47.21], [2.96, 9.66, 46.89], [2.96, 9.67, 44.98], [3.93, 8.0, 43.99], [1.97, 8.0, 43.0], [1.98, 8.0, 41.09], [3.92, 8.0, 40.8], [1.98, 8.0, 38.82], [3.92, 8.0, 38.82], [3.92, 8.0, 36.83], [1.98, 8.0, 36.55], [1.96, 8.03, 34.63], [3.96, 8.0, 33.65], [2.99, 9.71, 32.69], [2.96, 9.66, 30.78], [3.86, 7.99, 30.54], [0.04, 14.65, 49.09], [1.02, 12.99, 49.23], [1.02, 12.99, 47.21], [0.03, 14.65, 46.89], [0.04, 14.65, 44.98], [1.0, 12.99, 43.99], [4.9, 12.99, 43.0], [4.91, 12.99, 41.09], [0.99, 12.99, 40.8], [4.9, 12.99, 38.82], [0.99, 12.99, 38.82], [0.99, 12.99, 36.83], [4.91, 12.99, 36.55], [4.9, 13.0, 34.64], [1.01, 12.99, 33.67], [0.03, 14.65, 32.66], [0.04, 14.65, 30.74], [1.05, 13.0, 30.54], [2.96, 12.99, 49.09], [3.95, 11.32, 49.23], [3.95, 11.33, 47.21], [2.96, 12.99, 46.89], [2.96, 12.99, 44.98], [3.93, 11.33, 43.99], [1.97, 11.33, 43.0], [1.98, 11.33, 41.09], [3.92, 11.33, 40.8], [1.98, 11.33, 38.82], [3.92, 11.33, 38.82], [3.92, 11.33, 36.83], [1.98, 11.33, 36.55], [1.98, 11.36, 34.64], [3.94, 11.33, 33.68], [3.01, 12.99, 32.63], [2.98, 12.97, 30.72], [3.94, 11.31, 30.32], [2.96, 16.31, 49.09], [3.95, 14.65, 49.23], [3.95, 14.65, 47.21], [2.96, 16.31, 46.89], [2.96, 16.31, 44.98], [3.93, 14.65, 43.99], [1.97, 14.65, 43.0], [1.98, 14.65, 41.09], [3.92, 14.65, 40.8], [1.98, 14.65, 38.82], [3.92, 14.65, 38.82], [3.92, 14.65, 36.83], [1.98, 14.65, 36.55], [1.98, 14.65, 34.63], [3.94, 14.65, 33.67], [3.03, 16.31, 32.62], [3.0, 16.33, 30.7], [3.95, 14.64, 30.31]], "relaxed_positions_A": [[4.31, 1.82, 6.77], [5.43, 4.05, 7.53], [5.42, 8.14, 7.58], [4.11, 6.2, 6.95], [1.46, 8.08, 9.1], [2.95, 1.93, 9.05], [2.93, 6.1, 9.1], [1.48, 4.1, 9.29], [4.37, 6.02, 11.14], [5.83, 8.2, 11.27], [5.84, 4.03, 11.27], [4.35, 2.05, 11.3], [1.46, 3.96, 13.23], [2.93, 6.12, 13.32], [2.93, 1.97, 13.32], [1.46, 8.29, 13.41], [4.39, 1.9, 15.31], [5.85, 4.06, 15.4], [0.0, 8.22, 15.4], [4.39, 6.23, 15.49], [1.46, 8.14, 17.39], [2.93, 2.0, 17.48], [2.93, 6.16, 17.48], [1.46, 4.17, 17.56], [4.39, 6.08, 19.46], [0.0, 8.25, 19.55], [5.85, 4.09, 19.55], [4.39, 2.11, 19.64], [1.46, 4.02, 21.54], [2.93, 6.19, 21.63], [2.93, 2.03, 21.63], [1.46, 0.04, 21.72], [4.38, 1.99, 23.62], [0.04, 4.12, 23.8], [5.85, 8.25, 23.74], [4.38, 6.27, 23.8], [1.37, 8.13, 25.84], [2.98, 2.21, 25.85], [2.88, 6.16, 25.77], [1.38, 4.25, 26.1], [4.1, 6.07, 27.84], [5.67, 16.56, 27.32], [5.72, 4.31, 28.23], [4.52, 2.12, 27.95], [4.31, 10.13, 6.77], [5.43, 12.36, 7.53], [5.42, 16.45, 7.58], [4.11, 14.51, 6.95], [1.46, 16.39, 9.1], [2.95, 10.24, 9.05], [2.93, 14.41, 9.1], [1.48, 12.41, 9.29], [4.37, 14.33, 11.14], [5.83, 16.51, 11.27], [5.84, 12.34, 11.27], [4.35, 10.36, 11.3], [1.46, 12.27, 13.23], [2.93, 14.44, 13.32], [2.93, 10.28, 13.32], [1.46, 16.6, 13.41], [4.39, 10.21, 15.31], [5.85, 12.37, 15.4], [0.0, 16.53, 15.4], [4.39, 14.54, 15.49], [1.46, 16.45, 17.39], [2.93, 10.31, 17.48], [2.93, 14.47, 17.48], [1.46, 12.48, 17.56], [4.39, 14.39, 19.46], [0.0, 16.56, 19.55], [5.85, 12.4, 19.55], [4.39, 10.42, 19.64], [1.46, 12.33, 21.54], [2.93, 14.5, 21.63], [2.93, 10.34, 21.63], [1.46, 8.35, 21.72], [4.36, 10.22, 23.62], [5.83, 12.38, 23.66], [5.85, 0.02, 23.66], [4.46, 14.6, 23.73], [1.62, 16.58, 25.53], [2.9, 10.24, 25.8], [2.96, 14.55, 25.67], [1.59, 12.53, 25.73], [4.25, 14.45, 27.73], [5.62, 8.2, 28.02], [5.58, 12.52, 27.2], [4.42, 10.56, 27.88], [0.03, 1.34, 49.1], [1.02, 16.3, 49.24], [1.02, 16.3, 47.22], [0.03, 1.34, 46.9], [0.04, 1.35, 44.99], [1.0, 16.31, 44.0], [4.89, 16.31, 43.01], [4.9, 16.31, 41.1], [0.99, 16.31, 40.81], [4.9, 16.31, 38.83], [0.99, 16.31, 38.83], [0.99, 16.31, 36.84], [4.9, 16.31, 36.56], [4.9, 16.3, 34.65], [1.01, 16.31, 33.68], [0.02, 1.32, 32.68], [0.04, 1.32, 30.78], [1.06, 16.29, 30.57], [0.03, 4.67, 49.1], [1.02, 3.01, 49.24], [1.02, 3.01, 47.22], [0.03, 4.67, 46.9], [0.04, 4.67, 44.99], [1.0, 3.01, 44.0], [4.89, 3.01, 43.01], [4.9, 3.01, 41.1], [0.99, 3.01, 40.81], [4.9, 3.01, 38.83], [0.99, 3.01, 38.83], [0.99, 3.01, 36.84], [4.9, 3.01, 36.56], [4.91, 3.02, 34.64], [0.98, 3.03, 33.62], [5.86, 4.62, 32.55], [0.04, 4.63, 30.39], [1.08, 2.89, 30.51], [2.96, 3.01, 49.1], [3.95, 1.34, 49.24], [3.95, 1.35, 47.22], [2.96, 3.01, 46.9], [2.96, 3.01, 44.99], [3.93, 1.35, 44.0], [1.97, 1.35, 43.01], [1.98, 1.35, 41.1], [3.92, 1.35, 40.81], [1.98, 1.35, 38.83], [3.91, 1.35, 38.83], [3.92, 1.35, 36.84], [1.98, 1.35, 36.56], [1.99, 1.31, 34.64], [3.93, 1.35, 33.67], [3.0, 3.01, 32.66], [2.97, 3.05, 30.75], [3.95, 1.37, 30.32], [0.03, 7.99, 49.1], [1.02, 6.33, 49.24], [1.02, 6.33, 47.22], [0.03, 7.99, 46.9], [0.04, 8.0, 44.99], [1.0, 6.33, 44.0], [4.89, 6.34, 43.01], [4.9, 6.33, 41.1], [0.99, 6.33, 40.81], [4.9, 6.34, 38.83], [0.99, 6.33, 38.83], [0.99, 6.33, 36.84], [4.9, 6.33, 36.56], [4.93, 6.32, 34.64], [0.96, 6.32, 33.59], [0.03, 8.02, 32.61], [0.02, 8.01, 30.57], [1.06, 6.34, 30.47], [2.96, 6.33, 49.1], [3.95, 4.67, 49.24], [3.95, 4.67, 47.22], [2.96, 6.33, 46.9], [2.96, 6.34, 44.99], [3.93, 4.67, 44.0], [1.97, 4.67, 43.01], [1.98, 4.67, 41.1], [3.92, 4.67, 40.81], [1.98, 4.67, 38.83], [3.91, 4.67, 38.83], [3.92, 4.67, 36.84], [1.98, 4.67, 36.56], [1.91, 4.64, 34.63], [3.97, 4.67, 33.63], [2.97, 6.32, 32.74], [2.92, 6.35, 30.86], [3.82, 4.73, 30.32], [0.03, 11.32, 49.1], [1.02, 9.66, 49.24], [1.02, 9.66, 47.22], [0.03, 11.32, 46.9], [0.04, 11.32, 44.99], [1.0, 9.66, 44.0], [4.89, 9.66, 43.01], [4.9, 9.66, 41.1], [0.99, 9.66, 40.81], [4.9, 9.66, 38.83], [0.99, 9.66, 38.83], [0.99, 9.66, 36.84], [4.9, 9.66, 36.56], [4.91, 9.66, 34.65], [0.99, 9.64, 33.64], [0.01, 11.36, 32.67], [0.03, 11.35, 30.75], [1.05, 9.74, 30.54], [2.96, 9.66, 49.1], [3.95, 7.99, 49.24], [3.95, 7.99, 47.22], [2.96, 9.66, 46.9], [2.96, 9.66, 44.99], [3.93, 8.0, 44.0], [1.97, 8.0, 43.01], [1.98, 8.0, 41.1], [3.92, 8.0, 40.81], [1.98, 8.0, 38.83], [3.91, 8.0, 38.83], [3.92, 8.0, 36.84], [1.98, 8.0, 36.56], [1.95, 8.03, 34.63], [3.96, 8.0, 33.65], [2.99, 9.7, 32.68], [2.95, 9.65, 30.77], [3.85, 7.98, 30.51], [0.03, 14.64, 49.1], [1.02, 12.98, 49.24], [1.02, 12.98, 47.22], [0.03, 14.64, 46.9], [0.04, 14.65, 44.99], [1.0, 12.98, 44.0], [4.89, 12.98, 43.01], [4.9, 12.98, 41.1], [0.99, 12.98, 40.81], [4.9, 12.98, 38.83], [0.99, 12.98, 38.83], [0.99, 12.98, 36.84], [4.9, 12.98, 36.56], [4.9, 13.0, 34.65], [1.0, 12.98, 33.68], [0.03, 14.65, 32.66], [0.04, 14.65, 30.74], [1.05, 13.0, 30.54], [2.96, 12.98, 49.1], [3.95, 11.32, 49.24], [3.95, 11.32, 47.22], [2.96, 12.98, 46.9], [2.96, 12.98, 44.99], [3.93, 11.32, 44.0], [1.97, 11.32, 43.01], [1.98, 11.32, 41.1], [3.92, 11.32, 40.81], [1.98, 11.32, 38.83], [3.91, 11.32, 38.83], [3.92, 11.32, 36.84], [1.98, 11.32, 36.56], [1.97, 11.36, 34.64], [3.94, 11.32, 33.68], [3.01, 12.99, 32.63], [2.97, 12.97, 30.72], [3.94, 11.31, 30.33], [2.96, 16.3, 49.1], [3.95, 14.64, 49.24], [3.95, 14.64, 47.22], [2.96, 16.3, 46.9], [2.96, 16.31, 44.99], [3.93, 14.65, 44.0], [1.97, 14.65, 43.01], [1.98, 14.64, 41.1], [3.92, 14.65, 40.81], [1.98, 14.65, 38.83], [3.91, 14.65, 38.83], [3.92, 14.65, 36.84], [1.98, 14.65, 36.56], [1.97, 14.65, 34.64], [3.94, 14.65, 33.67], [3.02, 16.3, 32.62], [2.99, 16.32, 30.7], [3.94, 14.63, 30.33]], "largest_force_eV_per_A": 0.023}, "run_times": ["structure search with the learned potential PET-MAD and D3 (268 atoms): 592 s on 16 vCPUs (AMD EPYC).", "r²SCAN+rVV10 potentials and edges of a bulk crystal in our DFT code, 2 runs (4 to 18 atoms): 4 to 10 s each on 16 vCPUs (AMD EPYC).", "HSE06 band edges of a bulk crystal in our DFT code, 2 runs (4 to 18 atoms): 7 to 8 s each on 16 vCPUs (AMD EPYC).", "r²SCAN+rVV10 relaxation of a slab in our DFT code, 5 runs (88 to 268 atoms): 153 to 2,607 s each on 16 vCPUs (Intel Xeon).", "r²SCAN+rVV10 single point of a slab in our DFT code, 5 runs (88 to 268 atoms): 77 to 744 s each on 16 vCPUs (Intel Xeon)."]}